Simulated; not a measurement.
{"material": "Pm-3m NdHg(110) on Amm2 La₄O₄Se₃(110)", "family": "metals on semiconductors and insulators", "design": {"substrate": "La4O4Se3", "film": "NdHg", "fit": 1}, "method": "Our DFT code. r²SCAN+rVV10 with PAW at 480 eV and a dipole correction, on two stoichiometric slabs that meet at one interface, in vacuum. A metal's slab is about 12 Å thick, and another's about 18 to 22 Å, or less in the densest crystals. The learned potential PET-MAD, with D3, thins the strained film, relaxes each slab's far face, and searches the placings of a few stored endings. It moves a magnetic metal, and some other magnets, only as a whole, and those thin as a usual metal does. For up to three pairs of endings, DFT then relaxes up to 6 Å on each side of the interface, with the rest of the film rigid, and the same atoms of each slab alone. The values are those of the pair with the highest work of separation less the cost of its two cuts, which is the potential's less what the bare slabs gain in DFT. Band edges are the unstrained bulk crystals' in HSE06, plus spin–orbit shifts from r²SCAN in VASP where an element is as heavy as Cu (in a magnet, only with Se, Br, Te or I). They are lined up by the atoms' potentials in each slab's middle, and followed to the interface along any field there. Where a metal's carriers enter r²SCAN's own bands, they are read just behind the relaxed atoms. The crystals were relaxed once beforehand in VASP's r²SCAN+rVV10, and PET-MAD ranked their faces.", "check_against_measurements": {"summary": "The barriers were compared with published measurements on 249 pairs, whatever face was measured and with a pair's two barriers related by its measured gap, and were 0.45 eV off for electrons and 0.53 for holes (root mean square), with the largest misses on wide gaps. Their differences between two substrates under one metal beat predicting none, though for electrons only narrowly without the gaps of over 5 eV, but those between two metals on one substrate didn't: they were 0.44 eV off against 0.38, though 70% of those measured at 0.2 eV or more had the right sign. The works were compared with those of 62 pairs, mostly from liquid drops on ceramics or glass and then raised by 28% (the median by which the solid metals' calculated surface energies exceed their liquids' measured surface tensions), and were 0.76 J/m² too high on average, most of all on nitrides, SiC and diamond, and their differences were worse than predicting none (1.04 against 0.54 J/m²). The dipole is unchecked. Where two metals' barriers were calculated to differ by 0.65 eV or more, the measured difference was typically a third of that, so a ranking of metals is the calculation's, and may not hold in real contacts. The 25 electron barriers that were calculated at 0.6 eV or less, with 1.5 eV or more for holes, were 0.5 eV too low on average. About a fifth of the library was added after this comparison: most of its magnets, ordered alloys and semimetals, every crystal of over 24 atoms, and those with Pr, Nd or a noble gas. Eleven electron barriers with those metals, seven of them Cr's, were then 0.77 eV off, or 0.43 without Cr on BN, which was 2.2 eV too low. Three more were stopped unfinished.", "properties": {"electron barrier": {"bar": "missed, with an error in a change of substrate of 0.63 eV, against a bar of 0.40 and 1.31 for predicting no change", "least_change_taken_as_resolved": "0.65 eV"}, "hole barrier": {"bar": "missed, with an error in a change of substrate of 0.80 eV, against a bar of 0.40 and 1.71 for predicting no change", "least_change_taken_as_resolved": "0.8 eV"}}, "failed": {"a barrier's change between two metals on one substrate": "an error of 0.44 eV, against a bar of 0.40 and 0.38 for predicting no change", "work of separation": "an error in a change of 1.04 J/m², against a bar of 0.45 and 0.54 for predicting no change"}}, "known_limit": "Against measurements of liquid metals on crystals with a gap, this method's works of separation did worse than predicting no change. They are those of ideal, clean faces, and can be many times the measured ones, above all on diamond, SiC and nitrides. Our DFT code often warns that a k-mesh, which is shifted off Γ, lacks the crystal's symmetry. For 107 bulk crystals with that warning, the HSE06 gaps were within 0.1 eV of VASP's. Its effect on the slabs is untested.", "no_result": "In the learned potential PET-MAD the two crystals' atoms mix at once, so the search found no abrupt interface.", "run_times": ["r²SCAN+rVV10 potentials and edges of a bulk crystal in our DFT code (11 atoms): 9 s on 16 vCPUs (AMD EPYC).", "HSE06 band edges of a bulk crystal in our DFT code (11 atoms): 18 s on 16 vCPUs (AMD EPYC)."]}